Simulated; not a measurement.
{"property": "how strain changes a point defect's energies", "host": "bixbyite In2O3", "formula": "In2O3", "defect": "Zn on a site of In paired with Zr on a site of In", "symbol": "Zn_In–Zr_In", "method": "Plane-wave PAW DFT, in a supercell of 160 sites with one k-point away from Γ, Gaussian smearing of 0.01 eV and no symmetry, at 0 K and without vibrations, dispersion or spin–orbit coupling. Each charge starts from its own lowest site, structure and spin, which a search of many sites, rebonded shapes and random moves had found in r²SCAN and HSE06, without strain and with an older build. HSE06 relaxed the atoms to 0.005 eV/Å without strain, and to 0.01 at each strain of the series. DD-r²SCAN, r²SCAN and HSEsol each moved the atoms again, without strain. Each method has its own lattice and elastic constants, and its cutoff's middle is 510 eV in HSE06, 570 eV in DD-r²SCAN, 570 eV in r²SCAN and 570 eV in HSEsol. DD-r²SCAN is a dielectric-dependent global hybrid on r²SCAN, whose 23.2% of exact exchange is the inverse of r²SCAN's optical permittivity. Each relaxed cell was searched for lower electronic states, with an open shell's net spin held. A strained one starts from the unstrained structure and magnetic order, so another form may come lower under strain. Dipoles come from the stress less the perfect supercell's, averaged over the defect's own symmetry. Charged formation energies have Kumagai and Oba's correction, with r²SCAN's static permittivity and its slope in the strain. Their dipoles take the band edge's own slope, in place of the program's estimated offset.", "known_error": "Against measurements, and as a share of their mean size, HSE06 missed the volumes of 12 dopants in Si, Ge, GaAs and diamond by 20% on average, the pressure shifts of 16 levels in Si, Ge, GaAs and InP by 19%, and the traceless dipoles of 6 defects in Si and diamond by 26%, with every clear sign right. Most of those levels' shifts are largely the band's own. No other host was checked, and so no oxide or nitride.", "definitions": "Strain and stress are positive in tension. The conventional cell's a lies along x and its b in the plane of x and y, and tensors are listed as xx, yy, zz, yz, xz and xy. The elastic dipole is minus the formation energy's slope in the strain, with the atoms' chemical potentials fixed. The relaxation volume is that energy's slope in the pressure, where 1 Å³ is 6.24 meV/GPa. It's the crystal's change of volume at a fixed number of sites. An atom's listed neighbours are only its nearest, and may leave out bonds that are over about a tenth longer. A charged defect's values depend on where its electrons go, and have the Fermi level tied to the valence band's top unless they name the conduction band. Where a strain splits either edge, dipoles and slopes take its mean, while the series takes the highest valence state and the lowest conduction one. Under biaxial strain the crystal is a film on the named plane with a free face, and under uniaxial stress a bar along the named direction with free sides, both by linear elasticity. Slopes are for the printed orientation under each equivalent plane or direction. The series takes at each sign the one that lowers the energy most, as if the defect could turn. Each charge is oriented and turned by itself, so the difference of two charges' printed slopes needn't be a level's. The values hold only for the printed form and its copies under the host's symmetry. Any form on an unlike site or along an unlike bond wasn't strained, though it can lie close in energy and have slopes of the other sign.", "notes": ["At the charge +2: In the search this pair lay above its separated parts at every Fermi level, so it isn't bound, and would last only while they can't move.", "All the methods share a supercell and k-point that needn't have the host's symmetry. Where an unpaired electron has nearly equal orbitals to choose from, that can pick one or turn the dipole.", "r²SCAN has no value for the charge +2, since its spin was shared out differently.", "r²SCAN has no value for the charge +1, since its spin was shared out differently."], "host_crystal": {"space_group": "Ia-3", "a_b_c_Å": {"HSE06": [10.139, 10.139, 10.139], "DD-r²SCAN": [10.079, 10.079, 10.079], "r²SCAN": [10.157, 10.157, 10.157], "HSEsol": [10.058, 10.058, 10.058]}, "volume_per_atom_Å3": {"HSE06": 13.03, "DD-r²SCAN": 12.8, "r²SCAN": 13.1, "HSEsol": 12.72}, "bulk_modulus_GPa": {"HSE06": 171, "DD-r²SCAN": 186, "r²SCAN": 169, "HSEsol": 183}, "elastic_constants_in_HSE06_GPa": {"C11": 260, "C12": 127, "C44": 67}, "band_gap_eV": {"HSE06": 2.64, "DD-r²SCAN": 3.67, "r²SCAN": 1.67, "HSEsol": 2.68}, "gap_under_pressure_meV_per_GPa": {"HSE06": 37.1, "DD-r²SCAN": 35.6, "r²SCAN": 33.7, "HSEsol": 34.7}, "dipole_to_add_per_unit_charge_for_the_conduction_band_in_HSE06_eV": [6.3, 6.3, 6.3, 0.0, 0.0, 0.0]}, "states": [{"charge": 2, "net_spin_μB": 2, "structure_in_HSE06": {"point_group_within_0.04_Å": "1", "in_words": "One Zr has 6 O at 2.06 to 2.19 Å, and lies on a site of In, which in the perfect crystal has 6 neighbours at a mean 2.19 Å. One Zn has 4 O at 1.96 to 2.10 Å, and lies 0.21 Å from a site of In, which in the perfect crystal has 6 neighbours at a mean 2.19 Å. The largest moments, in μB, are 0.77 on O and 0.76 on O.", "nearest_atoms_Å": ["Zr 1.33 0.18 -1.26", "Zn -1.33 -0.18 1.26", "O -0.07 -1.31 2.26", "O 0.00 0.91 0.20", "O 0.42 -1.33 -2.34", "O 2.24 -1.33 -0.19", "O -2.27 1.24 2.47", "O -2.27 -1.59 0.04", "O 2.62 0.87 -2.76", "O 2.73 1.36 -0.09", "O -0.06 1.37 -2.45", "O -2.84 1.13 -0.35", "O -2.87 -1.49 2.90"]}, "Bader_charges_and_volumes_in_HSE06": "Zr +2.72 e and 10.4 Å³; Zn +1.35 e and 10.3 Å³; the perfect host's In +1.97 e and 12.1 Å³; the perfect host's O -1.32 e and 13.6 Å³", "elastic_dipole_eV": {"HSE06": [-2.7, 2.1, -2.4, 0.0, 0.8, 0.0], "DD-r²SCAN": [-1.8, 2.2, -1.6, 0.1, 0.9, 0.0], "HSEsol": [-3.7, 2.1, -3.5, -0.1, 0.8, 0.1]}, "relaxation_volume_Å3": {"HSE06": -1.0, "DD-r²SCAN": -0.4, "HSEsol": -1.5}, "relaxation_volume_with_the_Fermi_level_at_the_conduction_band_Å3": {"HSE06": 10.9, "DD-r²SCAN": 11.0, "HSEsol": 9.7}, "slopes_of_the_formation_energy": {"meV_per_%_of_biaxial_strain": {"(0 0 1)": {"HSE06": -18, "DD-r²SCAN": -20, "HSEsol": -19}, "(0 1 0)": {"HSE06": 71, "DD-r²SCAN": 57, "HSEsol": 93}, "(1 0 0)": {"HSE06": -22, "DD-r²SCAN": -24, "HSEsol": -24}}, "meV_per_%_of_strain_under_uniaxial_stress": {"[1 1 0], [0 1 -1]": {"HSE06": -7, "DD-r²SCAN": -7, "HSEsol": -9}, "[1 -1 0]": {"HSE06": -5, "DD-r²SCAN": -6, "HSEsol": -6}, "[1 0 -1]": {"HSE06": 35, "DD-r²SCAN": 31, "HSEsol": 42}, "[1 0 1]": {"HSE06": 14, "DD-r²SCAN": 8, "HSEsol": 22}, "[0 1 1]": {"HSE06": -8, "DD-r²SCAN": -10, "HSEsol": -7}}}}, {"charge": 1, "net_spin_μB": 1, "structure_in_HSE06": {"point_group_within_0.04_Å": "1", "in_words": "One Zr has 6 O at 2.06 to 2.19 Å, and lies on a site of In, which in the perfect crystal has 6 neighbours at a mean 2.19 Å. One Zn has 5 O at 2.04 to 2.17 Å, and lies 0.18 Å from a site of In, which in the perfect crystal has 6 neighbours at a mean 2.19 Å. The largest moments, in μB, are 0.78 on O.", "nearest_atoms_Å": ["Zr 1.38 0.14 -1.21", "Zn -1.38 -0.14 1.21", "O -0.08 -1.32 2.28", "O 0.14 0.85 0.27", "O 0.47 -1.38 -2.28", "O 2.29 -1.38 -0.14", "O 2.66 0.85 -2.72", "O -2.25 -1.74 0.06", "O -2.65 1.00 -0.11", "O -2.24 1.24 2.64", "O -0.03 1.33 -2.40", "O 2.81 1.32 -0.04", "O -2.85 -1.52 2.95"]}, "Bader_charges_and_volumes_in_HSE06": "Zr +2.71 e and 10.4 Å³; Zn +1.37 e and 10.1 Å³", "elastic_dipole_eV": {"HSE06": [-4.5, -1.6, -3.7, 0.1, 0.7, 0.3], "DD-r²SCAN": [-4.2, -1.6, -3.4, 0.2, 0.5, 0.3], "HSEsol": [-5.2, -1.7, -4.2, 0.0, 0.9, 0.3]}, "relaxation_volume_Å3": {"HSE06": -3.1, "DD-r²SCAN": -2.6, "HSEsol": -3.2}, "relaxation_volume_with_the_Fermi_level_at_the_conduction_band_Å3": {"HSE06": 2.9, "DD-r²SCAN": 3.1, "HSEsol": 2.3}, "slopes_of_the_formation_energy": {"meV_per_%_of_biaxial_strain": {"(0 0 1)": {"HSE06": 26, "DD-r²SCAN": 24, "HSEsol": 26}, "(0 1 0)": {"HSE06": 66, "DD-r²SCAN": 60, "HSEsol": 76}, "(1 0 0)": {"HSE06": 8, "DD-r²SCAN": 7, "HSEsol": 7}}, "meV_per_%_of_strain_under_uniaxial_stress": {"[1 1 0], [0 1 -1]": {"HSE06": 5, "DD-r²SCAN": 4, "HSEsol": 4}, "[1 -1 0], [1 0 1]": {"HSE06": 13, "DD-r²SCAN": 13, "HSEsol": 14}, "[1 0 -1]": {"HSE06": 31, "DD-r²SCAN": 28, "HSEsol": 38}, "[0 1 1]": {"HSE06": 1, "DD-r²SCAN": 0, "HSEsol": 2}}}}, {"charge": 0, "net_spin_μB": 0, "structure_in_HSE06": {"point_group_within_0.1_Å": "1", "in_words": "One Zr has 6 O at 2.03 to 2.20 Å, and lies on a site of In, which in the perfect crystal has 6 neighbours at a mean 2.19 Å. One Zn has 6 O at 2.10 to 2.34 Å, and lies on a site of In, which in the perfect crystal has 6 neighbours at a mean 2.18 Å.", "nearest_atoms_Å": ["Zr -1.11 1.26 0.02", "Zn 1.11 -1.27 -0.02", "O -0.47 -0.16 1.32", "O -2.67 0.24 -0.89", "O -2.64 2.39 0.93", "O 2.46 -2.19 -1.33", "O 0.04 0.16 -1.40", "O 2.00 -2.56 1.42", "O -0.28 -2.61 -0.94", "O 2.34 0.18 0.96", "O -0.42 2.83 -1.26", "O 0.06 2.50 1.42"]}, "Bader_charges_and_volumes_in_HSE06": "Zr +2.71 e and 10.4 Å³; Zn +1.39 e and 9.8 Å³", "elastic_dipole_eV": {"HSE06": [-5.1, -4.3, -5.3, 0.0, -0.6, 0.0], "DD-r²SCAN": [-5.1, -4.4, -5.3, 0.0, -0.7, 0.2], "r²SCAN": [-5.4, -4.7, -5.7, 0.1, -0.6, 0.1], "HSEsol": [-5.4, -4.7, -5.6, 0.0, -0.6, 0.1]}, "relaxation_volume_Å3": {"HSE06": -4.6, "DD-r²SCAN": -4.3, "r²SCAN": -5.0, "HSEsol": -4.6}, "slopes_of_the_formation_energy": {"meV_per_%_of_biaxial_strain": {"(0 0 1)": {"HSE06": 42, "DD-r²SCAN": 42, "r²SCAN": 45, "HSEsol": 44}, "(0 1 0)": {"HSE06": 61, "DD-r²SCAN": 60, "r²SCAN": 64, "HSEsol": 62}, "(1 0 0)": {"HSE06": 47, "DD-r²SCAN": 46, "r²SCAN": 50, "HSEsol": 49}}, "meV_per_%_of_strain_under_uniaxial_stress": {"[1 1 0], [1 -1 0]": {"HSE06": 14, "DD-r²SCAN": 14, "r²SCAN": 15, "HSEsol": 15}, "[1 0 -1]": {"HSE06": 13, "DD-r²SCAN": 12, "r²SCAN": 14, "HSEsol": 13}, "[1 0 1]": {"HSE06": 29, "DD-r²SCAN": 29, "r²SCAN": 30, "HSEsol": 29}, "[0 1 -1], [0 1 1]": {"HSE06": 16, "DD-r²SCAN": 16, "r²SCAN": 17, "HSEsol": 17}}}}], "levels": [{"transition": "(+2/+1)", "above_the_valence_band_eV": {"HSE06": 0.17, "DD-r²SCAN": 0.66, "HSEsol": 0.09}, "growth_of_its_distance_from_the_valence_band_meV_per_GPa": {"HSE06": -13, "DD-r²SCAN": -14, "HSEsol": -11}, "growth_of_its_distance_from_the_conduction_band_meV_per_GPa": {"HSE06": 50, "DD-r²SCAN": 50, "HSEsol": 46}}, {"transition": "(+1/0)", "notes": ["These charges' lowest forms are different centres, on unlike sites, along unlike axes or with their parts exchanged. So this level and its shifts hold only if the defect can move from one to the other."], "above_the_valence_band_eV": {"HSE06": 0.5, "DD-r²SCAN": 1.02, "HSEsol": 0.41}, "growth_of_its_distance_from_the_valence_band_meV_per_GPa": {"HSE06": -10, "DD-r²SCAN": -10, "HSEsol": -8}, "growth_of_its_distance_from_the_conduction_band_meV_per_GPa": {"HSE06": 47, "DD-r²SCAN": 46, "HSEsol": 43}}], "agreement_of_the_methods": "Each of the defect's volumes and slopes has 3 to 4 methods. Of the 28 that aren't close to zero, they agree on every sign, and their range is a median 14% of the largest size. They agree on the order of the charges' volumes.", "series_in_HSE06": {"hydrostatic_pressure": {"volume_change_%": [-1.5, 0.0, 1.5], "pressure_GPa": [2.66, 0.0, -2.47], "band_gap_eV": [2.734, 2.637, 2.543], "charge_+2": {"change_in_formation_energy_meV": [-22, 0, 15], "the_same_at_the_conduction_band_meV": [171, 0, -174], "mean_distance_from_Zr_to_its_6_nearest_O_Å": [2.108, 2.115, 2.122], "mean_distance_from_Zn_to_its_4_nearest_O_Å": [2.026, 2.039, 2.052]}, "charge_+1": {"change_in_formation_energy_meV": [-53, 0, 47], "the_same_at_the_conduction_band_meV": [44, 0, -48], "mean_distance_from_Zr_to_its_6_nearest_O_Å": [2.105, 2.112, 2.12], "mean_distance_from_Zn_to_its_5_nearest_O_Å": [2.101, 2.115, 2.13]}, "charge_0": {"change_in_formation_energy_meV": [-76, 0, 71], "mean_distance_from_Zr_to_its_6_nearest_O_Å": [2.106, 2.114, 2.121], "mean_distance_from_Zn_to_its_6_nearest_O_Å": [2.168, 2.185, 2.202]}, "(+2/+1)_above_the_valence_band_eV": [0.135, 0.165, 0.197], "(+1/0)_between_different_centres_above_the_valence_band_eV": [0.481, 0.505, 0.529]}, "biaxial_strain_on_(0 0 1)_unless_another_is_named": {"strain_%": [-2.0, -1.0, 0.0, 1.0, 2.0], "stress_GPa": [-5.54, -2.7, 0.0, 2.56, 4.99], "volume_change_per_unit_strain": 1.02, "band_gap_eV": [2.72, 2.685, 2.637, 2.558, 2.467], "rise_of_the_valence_top_beyond_its_mean_slope_meV": [38, 15, 0, 13, 33], "charge_+2": {"plane": ["(0 1 0)", "(0 1 0)", null, "(1 0 0)", "(1 0 0)"], "change_in_formation_energy_meV": [-183, -77, 0, -5, -11], "the_same_at_the_conduction_band_meV": [-18, 18, 0, -164, -352], "mean_distance_from_Zr_to_its_6_nearest_O_Å": [2.105, 2.11, 2.115, 2.12, 2.125], "mean_distance_from_Zn_to_its_4_nearest_O_Å": [2.023, 2.031, 2.039, 2.048, 2.057]}, "charge_+1": {"plane": ["(0 1 0)", "(0 1 0)", null, "(1 0 0)", "(1 0 0)"], "change_in_formation_energy_meV": [-140, -64, 0, 17, 31], "the_same_at_the_conduction_band_meV": [-58, -16, 0, -63, -140], "mean_distance_from_Zr_to_its_6_nearest_O_Å": [2.102, 2.107, 2.112, 2.117, 2.121], "mean_distance_from_Zn_to_its_5_nearest_O_Å": [2.095, 2.105, 2.115, 2.125, 2.134]}, "charge_0": {"plane": ["(0 1 0)", "(0 1 0)", null, "(0 0 1)", "(0 0 1)"], "change_in_formation_energy_meV": [-134, -64, 0, 37, 61], "mean_distance_from_Zr_to_its_6_nearest_O_Å": [2.102, 2.108, 2.114, 2.118, 2.123], "mean_distance_from_Zn_to_its_6_nearest_O_Å": [2.17, 2.177, 2.185, 2.199, 2.219]}, "(+2/+1)_above_the_valence_band_eV": [0.208, 0.179, 0.165, 0.188, 0.207], "(+1/0)_between_different_centres_above_the_valence_band_eV": [0.511, 0.504, 0.505, 0.525, 0.535]}, "uniaxial_stress_along_[1 1 0]_unless_another_is_named": {"strain_%": [-1.0, 0.0, 1.0], "stress_GPa": [-1.81, 0.0, 1.74], "volume_change_per_unit_strain": 0.35, "band_gap_eV": [2.654, 2.637, 2.612], "rise_of_the_valence_top_beyond_its_mean_slope_meV": [5, 0, 3], "charge_+2": {"direction": ["[1 0 -1]", null, "[0 1 1]"], "change_in_formation_energy_meV": [-33, 0, -3], "the_same_at_the_conduction_band_meV": [0, 0, -54], "mean_distance_from_Zr_to_its_6_nearest_O_Å": [2.114, 2.115, 2.117], "mean_distance_from_Zn_to_its_4_nearest_O_Å": [2.035, 2.039, 2.044]}, "charge_+1": {"direction": ["[1 0 -1]", null, "[0 1 1]"], "change_in_formation_energy_meV": [-32, 0, 2], "the_same_at_the_conduction_band_meV": [-16, 0, -23], "mean_distance_from_Zr_to_its_6_nearest_O_Å": [2.112, 2.112, 2.114], "mean_distance_from_Zn_to_its_5_nearest_O_Å": [2.114, 2.115, 2.12]}, "charge_0": {"direction": ["[1 0 1]", null, "[1 0 -1]"], "change_in_formation_energy_meV": [-31, 0, 11], "mean_distance_from_Zr_to_its_6_nearest_O_Å": [2.112, 2.114, 2.115], "mean_distance_from_Zn_to_its_6_nearest_O_Å": [2.184, 2.185, 2.189]}, "(+2/+1)_above_the_valence_band_eV": [0.166, 0.165, 0.171], "(+1/0)_between_different_centres_above_the_valence_band_eV": [0.506, 0.505, 0.514]}}, "run_times": ["HSE06 relaxation and search for lower states of the perfect supercell, in the DFT code (160 atoms): 33 s on one H200.", "HSE06 relaxation and search for lower states, in the DFT code, 3 runs (160 atoms): 33 to 46 s each on one H100.", "HSE06 relaxations and searches for lower states under strain of the perfect supercell, in the DFT code (160 atoms): 53 s on one H100.", "HSE06 relaxations and searches for lower states under strain of the perfect supercell, in the DFT code, 6 runs (160 atoms): 56 to 116 s each on one H200.", "HSE06 relaxations and searches for lower states under strain, in the DFT code, 3 runs (160 atoms): 242 to 363 s each on one H100.", "DD-r²SCAN relaxation and search for lower states of the perfect supercell, in the DFT code (160 atoms): 50 s on one H100.", "DD-r²SCAN relaxation and search for lower states, in the DFT code, 3 runs (160 atoms): 50 to 71 s each on one H100.", "r²SCAN relaxation and search for lower states of the perfect supercell, in the DFT code (160 atoms): 91 s on 16 vCPUs (AMD EPYC).", "r²SCAN relaxation and search for lower states, in the DFT code, 3 runs (160 atoms): 218 to 667 s each on 16 vCPUs (AMD EPYC 9755, Intel Xeon 6975P-C).", "HSEsol relaxation and search for lower states of the perfect supercell, in the DFT code (160 atoms): 105 s on one H200.", "HSEsol relaxation and search for lower states, in the DFT code, 3 runs (160 atoms): 49 to 77 s each on one H100."]}